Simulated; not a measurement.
{"formula": "Sc2Au3In5", "space_group": "Cmc2_1", "property": "plasma frequency and Fermi velocity", "method": {"name": "r²SCAN", "program": "The DFT code and BoltzTraP2 26.3.1", "known_error": "In our tests on 28 metals, its plasma frequencies missed the measured ones by 13% in the median and were mostly too high, most of all in the magnets Fe and FeSn, at 1.7 and 2.6 times the measured."}, "notes": ["BoltzTraP2 interpolated the bands from 1610 irreducible k-points. The sums over the Fermi surface are at 300 K, without spin–orbit coupling. The plasma frequency is Drude's, unscreened. All electrons are taken to have one mean free path λ, which isn't calculated. Correlations that make electrons heavier are left out."], "structure": {"cell": {"a": 4.374, "b": 26.558, "c": 7.441}, "sites": [["Sc", "4a", 0, 0.023, 0], ["Sc", "4a", 0, 0.3245, 0.0667], ["Au", "4a", 0, 0.1081, 0.7652], ["Au", "4a", 0, 0.2746, 0.565], ["Au", "4a", 0, 0.4573, 0.7664], ["In", "4a", 0, 0.0978, 0.3831], ["In", "4a", 0, 0.2041, 0.2806], ["In", "4a", 0, 0.2075, 0.8507], ["In", "4a", 0, 0.381, 0.51], ["In", "4a", 0, 0.4471, 0.1488]], "relaxed_in": "r²SCAN", "starting_structure": "a guess, made by putting other elements into a known structure and scaling its cell"}, "values": {"plasma_frequency_eV": 3.07, "rms_fermi_velocity_1e5_m_per_s": 4.93, "resistivity_times_mean_free_path_1e-16_ohm_m2": 26.7, "lowest_plasma_frequency_eV": 2.04, "highest_plasma_frequency_eV": 4.19, "resistivity_times_mean_free_path_along_best_axis_1e-16_ohm_m2": 14.2, "resistivity_times_mean_free_path_along_worst_axis_1e-16_ohm_m2": 59.1}, "ground_state": {"method": "r²SCAN", "program": "dft", "energy_above_hull_meV_per_atom": 71, "magnetic_order": "none"}, "notes_on_the_results": {"notes": ["The plasma frequency is 4.19 eV along a, 2.56 along c and 2.04 along b, with a root mean square of 3.07. On their own k-mesh, these sums have 0.32 states per eV and atom at the Fermi level.", "The resistivity times λ is 14.2 × 10⁻¹⁶ Ω m² along a, 40.5 along c and 59.1 along b, with a harmonic mean of 26.7."]}, "run_times": {"this_property": ["r²SCAN single point with band energies, 10 runs (20 atoms, 120 k-points): from 42 s (bands at 51 k-points) to 7.5 min (bands at 651 k-points) on 16 vCPUs, summing to 32 min.", "BoltzTraP2, band interpolation and Boltzmann transport, 5 runs (20 atoms, 9 bands): from 3 s (51 irreducible k-points) to 20 s (1,610 irreducible k-points) on 4 vCPUs, summing to 37 s.", "Together these used 8.7 vCPU-hours."]}}